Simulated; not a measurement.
{"formula": "SrMg3(P2O7)2", "space_group": "P2_1/c", "property": "orbital make-up of the electronic states", "method": {"name": "r²SCAN, with Löwdin's projections of the states", "program": "our DFT code", "known_error": "In our tests on 61 crystals, our DFT code and VASP agreed within 0.05 eV on a centre and 1 point on a share nine times in ten, but another choice of orbitals often changes a share by 10 to 60% of itself, and typically moves a centre by 0.1 eV, or by 0.3 for an early metal's d and 0.7 for a metal's p."}, "notes": ["Our DFT code projects the states on free atoms' orbitals, made orthogonal by Löwdin's method, and our own script averages over energy, so counts and shares are approximate.", "A shell's centre is the mean energy of the middle 80% of its filled states, over all its element's atoms, and its marks are the means around their 10% and 90% points. Its count includes its share of the bonds, so a formally empty shell has one too.", "What a shell has below the lowest energy that is counted, as in the 2s bands of N, O and F, is left out, so its count can be short.", "Energies are from the valence-band top, and states are counted down to −12 eV. A shell may have gaps between its marks, so its centre is a mean and needn't be a level. Weight in a distant band can pull a mark far out, and the centre too.", "The shares of the highest filled and the lowest empty state are means over any states that are degenerate with them. Those within 0.3 eV can differ, since a flatter band nearby can outweigh that state.", "The empty d shell of Sr is projected on for the shares, and not for the counts.", "The d shell of Sr is wide enough to take in part of the neighbours' states, so its weight in the filled states can be too high.", "The remaining notes are on the crystal's structure and ground state.", "The gap in r²SCAN is typically 20 to 30% too narrow, by our tests."], "caution": "Some of these results are doubtful; see the notes after them.", "structure": {"cell": {"a": 7.48, "b": 7.68, "c": 9.501, "beta": 112.17}, "sites": [["Sr", "2a", 0, 0, 0], ["Mg", "2b", 0.5, 0, 0], ["Mg", "4e", 0.3157, 0.124, 0.4719], ["P", "4e", 0.1046, 0.0586, 0.7015], ["P", "4e", 0.3873, 0.7048, 0.194], ["O", "4e", 0.0981, 0.5203, 0.8074], ["O", "4e", 0.1271, 0.1794, 0.5841], ["O", "4e", 0.1799, 0.6302, 0.1771], ["O", "4e", 0.2337, 0.1174, 0.8641], ["O", "4e", 0.3442, 0.6231, 0.6111], ["O", "4e", 0.4712, 0.5771, 0.1129], ["O", "4e", 0.4964, 0.711, 0.3648]], "relaxed_in": "r²SCAN", "starting_structure": "a guess, made by putting other elements into another crystal's structure, and relaxing or resizing it with learned potentials"}, "values": {"filled_shells": {"P 3p": {"electrons_per_atom": 1.1, "centre_eV": -5.14, "lower_mark_eV": -8.6, "upper_mark_eV": -2.4}, "O 2p": {"electrons_per_atom": 5.1, "centre_eV": -2.75, "lower_mark_eV": -6.3, "upper_mark_eV": -0.5}}, "shares_within_0.3_eV_of_the_valence_band_top_percent": {"O 2p": 98, "the rest": 1}, "shares_within_0.3_eV_of_the_conduction_band_bottom_percent": {"Sr 4d": 6, "O 2p": 3, "P 3p": 1, "the rest": 90}, "shares_of_the_highest_filled_state_percent": {"O 2p": 99, "the rest": 1}, "shares_of_the_lowest_empty_state_percent": {"Sr 4d": 5, "O 2p": 1, "the rest": 93}}, "ground_state": {"method": "r²SCAN", "program": "our DFT code", "energy_above_hull_meV_per_atom": 0, "magnetic_order": "none"}, "notes_on_the_results": {"notes": ["The rest of the states lies in shells that aren't named, such as most elements' outer s, or in no orbital, as between the atoms. At the conduction-band bottom it is so large that the named shells are a poor description. Most metals' empty p shells aren't projected on, so their neighbours' counts and shares take in part of that weight."]}, "run_times": {"this_property": ["Our DFT code, r²SCAN single point with density of states, 2 runs (44 atoms, 48 k-points, 448-point k-mesh for the density of states): 1.8 to 1.9 min each on 16 vCPUs (AMD EPYC).", "Of these, the runs added for the analysis of the shells (methods run: r²SCAN) used 30 vCPU-minutes.", "Of these, the runs added for the analysis of the band edges (methods run: r²SCAN) used 28 vCPU-minutes.", "A calculation may also rest on runs that weren't added for it."]}}